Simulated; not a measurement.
{"property": "nucleation of a metal on a surface: a small cluster, flat against heaped", "metal": "Bi", "atoms": 2, "substrate": "Ru(0001)", "series": ["Bi clusters on Ru(0001), by the number of atoms", "Clusters of 2 atoms on Ru(0001), by the metal", "Clusters of 2 Bi atoms, by the substrate"], "slab": "The slab was cut from the bulk crystal, and its lowest 32 atoms are held. Its cell has 64 atoms.", "method": "Plane-wave PAW DFT, with a dipole correction, a 3×3 k-mesh and 0.15 eV of Gaussian smearing, from which the energies are extrapolated to none. r²SCAN+rVV10 (cutoff 450 eV) chose the structures. RPBE (420 eV) and PBEsol (420 eV) relaxed those again wherever they give a value, with no wider search. Each of these has its own lattice constant, with r²SCAN+rVV10's c/a. In the DFT code each final energy had a search for lower electronic states with collinear spins, which doesn't try every magnetic order. There is no spin–orbit, zero-point or thermal term, and no vibrations were calculated. The free atom is in each method's lowest state, which needn't be the real atom's.", "search": "The learned potentials PET-MAD-S v1.6.0 and PET-OMat-S v1.0.0 (with D3) relaxed 200 random, grown and altered starts, and any that split or came within 4.3 Å of its periodic image was dropped. r²SCAN+rVV10 at 450 eV on a 2×2 k-mesh shifted off Γ began to relax 9 of their low structures, and went on with 6, of which 2 had the full settings. A potential also chose some of the relaxations' steps, but every structure here ends on DFT's own forces (at most 0.06 eV/Å, or 0.08 in the other relaxed methods).", "definitions": "A cluster is heaped if an atom sits on top of others, or stands over 1.2 Å above one and clearly further from the slab, so an upright one counts. Any other is called flat, and can be tilted, puckered or even three-dimensional. Either may be a saddle. One under which a bond of the slab has parted counts apart, as reacted. Reactions, alloying and defects weren't searched for. But for their difference, the energies are of the lower of flat and heaped, and a positive binding is a gain.", "known_errors": "This method missed our own marks against measurements. In r²SCAN+rVV10, dimers' binding on metals had a median error of 47% (0.09 eV; always guessing the measured median gives 34%), too strong in 6 of 14, with the right sign in 10 of 11 changes over 0.1 eV. Lone atoms' binding, nearly all on metals, had a median error of 26% (0.53 eV; always guessing the measured median gives 15%), too strong in 21 of 26, with the right sign in 48 of 62 changes over 0.1 eV. Whether the flat cluster of six is the lower gave the observed wetting in 50 of 59 pairs, and wrongly said 'wets' in 9 and 'does not wet' in 0, while guessing that metals alone are wetted gets 50. No nitride, silica or passivated face was among these. A search of twice the effort from another seed, on 25 random pairs of this sort, ended over 0.1 eV lower for 8 of 129 structures and as much higher for 1 (by at most 1.2 eV, or 11% of that one's binding against free atoms). It found 6 forms that the first hadn't, and missed 3. With a denser mesh (and a metal one layer thicker) or a wider sheet, the binding per atom of 12 clusters of four against free atoms moved by at most 0.09 eV (2%). Heaped less flat moved by at most 0.11 eV (10% of its mean size), but for one case whose new search missed the lowest heap, by 2.0 eV.", "energies_eV": {"binding per atom, against lone adatoms": {"r²SCAN+rVV10": 0.04, "RPBE": 0.04, "PBEsol": 0.06}, "binding of the last atom, against a lone adatom": {"r²SCAN+rVV10": 0.09, "RPBE": 0.08, "PBEsol": 0.11}, "binding per atom, against free atoms": {"r²SCAN+rVV10": 4.34, "RPBE": 3.64, "PBEsol": 4.63}}, "agreement_on_the_sign": {"binding per atom, against lone adatoms": "too close to tell, as a value is within 0.04 eV of zero"}, "forms_not_found": {"heaped": "Of the heaped structures that r²SCAN+rVV10 followed, 2 fell apart and 1 became flat."}, "structures_in_r²SCAN+rVV10": {"surface_cell_ang": [[10.79, 0.0], [5.39, 9.34]], "flat": {"shape": "a line", "raised_atoms": 0, "distances_between_neighbours_ang": [3.43], "each_atom's_nearest_in_the_slab_ang": ["Ru 2.73, Ru 2.73, Ru 2.80", "Ru 2.72, Ru 2.72, Ru 2.84"], "heights_over_the_clean_slab's_highest_atom_but_H_ang": [2.29, 2.26], "largest_move_of_a_slab_atom_but_H_ang": 0.08, "bader_charge_e": 0.44, "atoms'_Hirshfeld_moments_muB": [0.0, 0.0], "moment_of_the_cell_muB": 0.0, "work_function_eV": 4.63, "binding_within_the_cluster_lifted_off_and_frozen_eV": 1.17, "binding_of_that_frozen_cluster_to_the_slab_eV": 7.51, "distance_to_its_periodic_image_ang": 8.0, "atoms_from_its_middle_ang": ["Bi 0.00 1.71 0.01", "Bi 0.00 -1.71 -0.01"], "nearest_slab_atoms_ang": ["Ru 1.41 -2.34 -2.25", "Ru -1.41 -2.34 -2.25", "Ru -1.37 2.36 -2.26", "Ru 1.37 2.36 -2.26", "Ru 0.00 0.05 -2.23"]}}, "lone_adatom": {"binding_against_the_free_atom_eV": {"r²SCAN+rVV10": 4.3, "RPBE": 3.6, "PBEsol": 4.57}, "in_r²SCAN+rVV10": {"each_atom's_nearest_in_the_slab_ang": ["Ru 2.73, Ru 2.73, Ru 2.73"], "heights_over_the_clean_slab's_highest_atom_but_H_ang": [2.21], "largest_move_of_a_slab_atom_but_H_ang": 0.08, "bader_charge_e": 0.24, "atoms'_Hirshfeld_moments_muB": [0.0], "moment_of_the_cell_muB": 0.0, "work_function_eV": 4.86}}, "free_atom's_unpaired_electrons": {"r²SCAN+rVV10": 3.0, "RPBE": 3.0, "PBEsol": 3.0}, "clean_slab_in_r²SCAN+rVV10": {"work_function_eV": 5.15}, "run_times": ["search for a cluster's structures on the learned potential PET-MAD-S v1.6.0, 2 runs (65 to 66 atoms): 110 to 225 s each on 8 vCPUs (AMD EPYC, Intel Xeon).", "search for a cluster's structures on the learned potential PET-OMat-S v1.0.0, 2 runs (65 to 66 atoms): 67 to 105 s each on 8 vCPUs (Intel Xeon).", "r²SCAN+rVV10 points of a first look at a cluster (first steps chosen on PET-MAD-S v1.6.0, corrected to them), in the DFT code, 6 runs (65 to 66 atoms): 62 to 180 s each on 8 vCPUs (AMD EPYC, Intel Xeon).", "r²SCAN+rVV10 points of a first look at a cluster (first steps chosen on PET-OMat-S v1.0.0, corrected to them), in the DFT code, 5 runs (66 atoms): 64 to 237 s each on 8 vCPUs (AMD EPYC, Intel Xeon).", "r²SCAN+rVV10 points that relax a cluster (first steps chosen on PET-OMat-S v1.0.0, corrected to them), in the DFT code, 2 runs (66 atoms): 647 s each on 8 vCPUs (AMD EPYC).", "r²SCAN+rVV10 points that relax a cluster, with the search for lower states (first steps chosen on PET-MAD-S v1.6.0, corrected to them), in the DFT code, 4 runs (65 to 66 atoms): 1,003 to 7,409 s each on 16 vCPUs (AMD EPYC, Intel Xeon).", "RPBE points that relax a cluster, with the search for lower states (first steps chosen on PET-MAD-S v1.6.0, corrected to them), in the DFT code, 2 runs (65 to 66 atoms): 255 to 366 s each on 16 vCPUs (AMD EPYC, Intel Xeon).", "PBEsol points that relax a cluster, with the search for lower states (first steps chosen on PET-MAD-S v1.6.0, corrected to them), in the DFT code, 2 runs (65 to 66 atoms): 181 to 303 s each on 16 vCPUs (AMD EPYC, Intel Xeon).", "r²SCAN+rVV10 single points of a cluster lifted off its slab, with the search for lower states, in the DFT code (2 atoms): 48 s on 8 vCPUs (AMD EPYC 9755).", "r²SCAN+rVV10 relaxation of a bulk metal in the DFT code (2 atoms): 12 s on 8 vCPUs (AMD EPYC).", "r²SCAN+rVV10 relaxation of a clean slab (64 atoms): 989 s on 16 vCPUs (AMD EPYC).", "test of whether clusters break a slab's bonds, on the learned potential PET-MAD-S v1.6.0 (68 atoms): 71 s on 4 vCPUs (Intel Xeon).", "test of whether clusters break a slab's bonds, on the learned potential PET-OMat-S v1.0.0 (68 atoms): 64 s on 4 vCPUs (Intel Xeon).", "RPBE relaxation of a bulk metal in the DFT code (2 atoms): 8 s on 8 vCPUs (AMD EPYC).", "RPBE relaxation of a clean slab, 2 runs (64 atoms): 16 to 204 s each on 16 vCPUs (AMD EPYC).", "PBEsol relaxation of a bulk metal in the DFT code (2 atoms): 8 s on 8 vCPUs (AMD EPYC).", "PBEsol relaxation of a clean slab, 2 runs (64 atoms): 16 to 181 s each on 16 vCPUs (AMD EPYC).", "r²SCAN+rVV10 single point of a clean slab, with the search for lower states, in the DFT code (64 atoms): 909 s on 16 vCPUs (AMD EPYC).", "r²SCAN+rVV10 states of a free atom in the DFT code (1 atoms): 44 s on 8 vCPUs (AMD EPYC).", "RPBE single point of a clean slab, with the search for lower states, in the DFT code (64 atoms): 220 s on 16 vCPUs (AMD EPYC).", "RPBE states of a free atom in the DFT code (1 atoms): 14 s on 8 vCPUs (AMD EPYC).", "PBEsol single point of a clean slab, with the search for lower states, in the DFT code (64 atoms): 203 s on 16 vCPUs (AMD EPYC).", "PBEsol states of a free atom in the DFT code (1 atoms): 13 s on 8 vCPUs (AMD EPYC)."]}